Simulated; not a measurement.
{"material": "P-31m CdAs₂O₆(10-12) on P4/nmm ThOTe(001)", "family": "junctions of semiconductors and insulators", "design": {"substrate": "ThOTe", "film": "CdAs2O6", "fit": 1}, "method": "One abrupt interface between two stoichiometric slabs in vacuum, at 0 K, with the film strained to the substrate. Indices are on the axes of each space group's standard setting. Each crystal was relaxed beforehand in r²SCAN+rVV10 in VASP. The learned potential PET-MAD ranked its faces and endings, and with D3 chose the arrangement, and but for magnetic metals and some other magnets set the film's thinning and inner displacements and each slab's far face, which DFT holds as they are. r²SCAN+rVV10 in our DFT code (PAW, 480 eV, dipole correction) relaxed up to 6 Å on each side of the interface, and the same atoms of each slab alone, for up to three pairs of endings. The values are those of the pair with the highest work of separation less the cost of its two cuts, which is the potential's less what the bare slabs gain in DFT. Band edges are those of the unstrained bulk crystals in HSE06, plus any spin–orbit shift from r²SCAN in VASP, lined up by the atoms' potentials in each slab's middle, and followed to the interface along any field there.", "check_against_measurements": {"summary": "The valence offsets were compared with published measurements on 103 pairs, whatever face was measured, and the conduction offsets on 40, many of them derived from measured gaps. They were 0.91 and 0.93 eV off (root mean square). Half of the valence offsets were within 0.38 eV, but 19 missed by over 1 eV, and the worst by 3.9 eV. Sorted afterwards, those with a face that is said to be made neutral by a partly filled plane, or with a warning of a field, did no better than predicting no change, and those with a gap of over 6 eV were about 1.2 eV off. The work and the dipole are unchecked. About a fifth of the library was added after this comparison: most of its magnets, ordered alloys and semimetals, every crystal of over 24 atoms, and those with Pr, Nd or a noble gas.", "properties": {"valence offset": {"bar": "missed, with a mean error in a change of 0.92 eV, against a bar of 0.35 and 1.76 for predicting no change", "least_change_taken_as_resolved": "0.95 eV"}, "conduction offset": {"bar": "missed, with a mean error in a change of 0.70 eV, against a bar of 0.35 and 1.42 for predicting no change", "least_change_taken_as_resolved": "0.95 eV"}}}, "warnings": ["Nothing tests how far the two crystals would react in time, or whether this interface could be grown. Other faces, endings or oxygen contents can give very different values."], "caution": "Some of these results are doubtful; see the notes after them.", "substrate": {"formula": "ThOTe", "space_group": "P4/nmm", "lattice_lengths_A": [4.131, 4.131, 7.666], "face": "(001)", "cells_in_the_ending": 1, "outer_planes_before_relaxing": "Te, Th at 1.5 Å, O₂ at 2.8 Å", "on_the_relaxed_bare_face": "each element's outermost atom lies at a depth of 0.0 Å for Te, 1.6 Å for Th and 2.9 Å for O", "hse06_gap_eV": 0.54, "r2scan_rvv10_gap_without_spin_orbit_coupling_eV": 0.61, "spin_orbit_coupling_included": true, "bare_ionisation_energy_eV": 5.44, "bare_electron_affinity_eV": 4.9}, "film": {"formula": "CdAs2O6", "space_group": "P-31m", "lattice_lengths_A": [4.844, 4.844, 4.877], "face": "(10-12)", "cells_in_the_ending": 1, "outer_planes_before_relaxing": "AsO, O at 0.5 Å, CdO₂ at 0.9 Å, AsO at 1.5 Å", "on_the_relaxed_bare_face": "each element's outermost atom lies at a depth of 0.0 Å for O, 0.8 Å for As and 1.3 Å for Cd", "note": "The lattice lengths are the unstrained crystal's, and the bare levels the strained film's.", "hse06_gap_eV": 4.22, "r2scan_rvv10_gap_without_spin_orbit_coupling_eV": 3.05, "spin_orbit_coupling_included": true, "bare_ionisation_energy_eV": 9.2, "bare_electron_affinity_eV": 4.98}, "fit": "2 cells of CdAs₂O₆(10-12) on 5 of ThOTe(001), with [10-1-1] along [120], in 85.3 Å² and 252 atoms; the film is strained by −4.7% and −4.8% in the plane and +6.0% along its normal", "values": {"valence_offset_eV": -3.57, "conduction_offset_eV": 0.11, "work_of_separation_J_per_m2": 0.5, "shortest_distance_across_A": 2.37, "interface_dipole_eV": 0.19, "alignment": "between types I and II, as the two conduction edges are nearly level"}, "standard_errors": {}, "definitions": {"valence_offset_eV": "The film's valence edge less the substrate's.", "conduction_offset_eV": "The film's conduction edge less the substrate's.", "work_of_separation_J_per_m2": "The energy to part the interface into two relaxed slabs, with the film still strained.", "shortest_distance_across_A": "The shortest distance between an atom of the substrate and one of the film.", "interface_dipole_eV": "How far joining raises the film's levels against the substrate's, from where a common vacuum level puts them."}, "search": ["the learned potential PET-MAD, with D3's dispersion, relaxed 32 placings, and has a work of separation of 0.67 J/m² for this one", "ThOTe ends, before relaxing and in one cell of its face, in Te, Th at 1.5 Å, O₂ at 2.8 Å", "CdAs₂O₆ ends, before relaxing and in one cell of its face, in AsO, O at 0.5 Å, CdO₂ at 0.9 Å, AsO at 1.5 Å"], "other_endings": [], "bonding": "shortest distance across 2.37 Å (O–Th, the film's atom first); contacts within 1.17 times their covalent radii and 0.7 Å of both atoms' shortest: O–Th 1.2 per nm² at 2.37 Å, Cd–Te 1.2 per nm² at 2.92 Å", "structure": {"cell_A": [[4.131, 8.261, 0.0], [-8.261, 4.131, 0.0], [0.0, 0.0, 56.0]], "symbols": "Te Th O O Th Te Te Th O O Th Te Te Th O O Th Te Te Th O O Th Te Te Th O O Th Te Te Th O O Th Te Te Th O O Th Te Te Th O O Th Te Te Th O O Th Te Te Th O O Th Te Te Th O O Th Te Te Th O O Th Te Te Th O O Th Te Te Th O O Th Te Te Th O O Th Te O As O O Cd O O As O O As O O Cd O O As O O As O O Cd O O As O O As O O Cd O O As O O As O O Cd O O As O O As O O Cd O O As O O As O O Cd O O As O O As O O Cd O O As O O As O O Cd O O As O O As O O Cd O O As O O As O O Cd O O As O O As O O Cd O O As O O As O O Cd O O As O O As O O Cd O O As O O As O O Cd O O As O O As O O Cd O O As O O As O O Cd O O As O O As O O Cd O O As O", "substrate_atoms": 90, "positions_from_the_learned_potential_A": [[-2.07, 4.13, 6.55], [-4.13, 6.2, 8.1], [-4.13, 4.13, 9.34], [-2.07, 6.2, 9.34], [-2.07, 4.13, 10.61], [-4.13, 6.2, 12.08], [-2.07, 4.13, 14.2], [-4.13, 6.2, 15.69], [-4.13, 4.13, 16.97], [-2.07, 6.2, 16.97], [-2.07, 4.13, 18.25], [-4.13, 6.2, 19.74], [-2.07, 4.13, 21.87], [-4.15, 6.18, 23.35], [-4.13, 4.17, 24.67], [-2.09, 6.2, 24.65], [-2.07, 4.15, 25.88], [-4.08, 6.34, 27.58], [-2.07, 8.26, 6.55], [-4.13, 10.33, 8.1], [-4.13, 8.26, 9.34], [-2.07, 10.33, 9.34], [-2.07, 8.26, 10.61], [-4.13, 10.33, 12.08], [-2.07, 8.26, 14.2], [-4.13, 10.33, 15.69], [-4.13, 8.26, 16.97], [-2.07, 10.33, 16.97], [-2.07, 8.26, 18.25], [-4.13, 10.33, 19.74], [-2.07, 8.26, 21.87], [-4.11, 10.34, 23.41], [-4.12, 8.22, 24.6], [-2.05, 10.33, 24.63], [-2.06, 8.27, 25.88], [-4.23, 10.26, 27.26], [-6.2, 4.13, 6.55], [-0.0, 2.06, 8.1], [-4.13, 12.39, 9.34], [-6.2, 6.2, 9.34], [-6.2, 4.13, 10.61], [-0.0, 2.07, 12.08], [-6.2, 4.13, 14.2], [-0.0, 2.07, 15.69], [0.0, 0.0, 16.97], [-6.2, 6.2, 16.97], [-6.2, 4.13, 18.25], [-0.0, 2.07, 19.74], [-6.2, 4.13, 21.87], [0.0, 2.04, 23.41], [-4.12, 12.39, 24.61], [-6.15, 6.18, 24.64], [-6.19, 4.13, 26.05], [-0.01, 2.13, 27.24], [2.06, 4.13, 6.55], [-0.0, 6.2, 8.1], [-0.0, 4.13, 9.34], [2.06, 6.2, 9.34], [2.06, 4.13, 10.61], [-0.0, 6.2, 12.08], [2.07, 4.13, 14.2], [-0.0, 6.2, 15.69], [-0.0, 4.13, 16.97], [2.07, 6.2, 16.97], [2.07, 4.13, 18.25], [-0.0, 6.2, 19.74], [2.07, 4.13, 21.87], [-0.02, 6.2, 23.33], [-0.02, 4.15, 24.58], [2.03, 6.19, 24.58], [2.06, 4.14, 25.81], [-0.01, 6.14, 27.47], [2.06, 8.26, 6.55], [-0.0, 10.33, 8.1], [-0.0, 8.26, 9.34], [-2.07, 2.07, 9.34], [2.06, 8.26, 10.61], [-4.13, 2.07, 12.08], [2.07, 8.26, 14.2], [-4.13, 2.07, 15.69], [-0.0, 8.26, 16.97], [-2.07, 2.07, 16.97], [2.07, 8.26, 18.25], [-4.13, 2.07, 19.74], [2.07, 8.26, 21.87], [-4.14, 2.08, 23.42], [-0.0, 8.23, 24.62], [-2.07, 2.06, 24.58], [2.07, 8.23, 25.88], [0.1, 10.27, 27.3], [1.21, 9.09, 49.29], [0.72, 7.53, 48.66], [-3.25, 8.14, 49.45], [-4.51, 3.45, 48.53], [-4.54, 6.89, 48.17], [-0.77, 7.49, 47.93], [-2.03, 3.24, 48.0], [-6.1, 3.45, 47.77], [-2.21, 9.9, 47.39], [-3.24, 5.35, 47.05], [-3.52, 3.54, 47.0], [-3.43, 1.75, 46.79], [-0.84, 5.49, 46.08], [-0.89, 8.72, 46.01], [-5.13, 3.58, 46.19], [-2.54, 7.33, 45.53], [-2.48, 5.53, 45.36], [-2.71, 3.75, 45.34], [0.36, 7.37, 44.7], [0.12, 5.58, 44.54], [-3.94, 5.83, 44.37], [-1.32, 9.68, 43.9], [-5.54, 4.48, 43.97], [-1.51, 5.58, 43.79], [1.12, 9.44, 43.31], [-2.93, 9.71, 43.11], [-3.17, 7.93, 42.97], [-4.25, 3.25, 42.48], [-0.36, 9.74, 42.34], [-0.28, 7.94, 42.13], [-1.84, 3.46, 41.66], [-1.91, 6.62, 41.61], [-1.98, 9.77, 41.56], [-3.53, 5.3, 41.08], [-3.45, 3.5, 40.88], [0.44, 9.99, 40.74], [-0.64, 5.31, 40.25], [-0.89, 3.53, 40.11], [-4.93, 3.8, 39.9], [-2.36, 7.58, 39.43], [-2.43, 10.74, 39.37], [-2.5, 3.57, 39.32], [0.08, 7.35, 38.85], [-3.97, 7.62, 38.64], [-4.22, 5.84, 38.5], [-1.16, 9.43, 38.02], [-1.41, 7.65, 37.87], [-1.32, 5.86, 37.67], [1.25, 9.64, 37.19], [-2.95, 4.54, 37.14], [-3.02, 7.69, 37.09], [-4.57, 3.21, 36.61], [-0.36, 9.68, 36.41], [-0.61, 7.9, 36.27], [-1.68, 3.22, 35.78], [-1.93, 1.44, 35.64], [-1.85, 9.98, 35.43], [-3.37, 5.57, 34.95], [-3.43, 8.63, 34.95], [0.6, 9.74, 34.85], [-0.92, 5.3, 34.38], [-4.99, 5.57, 34.19], [-5.23, 3.79, 34.03], [-2.14, 7.4, 33.49], [-2.39, 5.63, 33.4], [-2.33, 3.82, 33.2], [0.31, 7.62, 32.63], [-3.96, 2.43, 32.83], [-4.01, 5.65, 32.64], [-1.44, 9.46, 32.09], [-1.3, 7.65, 31.87], [-1.57, 5.85, 31.76], [-2.62, 1.32, 31.42], [1.24, 7.76, 31.04], [-2.8, 7.9, 30.89], [-4.45, 4.13, 30.36], [-0.3, 4.42, 30.56], [-0.35, 7.8, 30.31], [-1.79, 3.19, 29.54], [-5.85, 3.47, 29.78], [-1.9, 10.01, 29.56], [-2.92, 11.16, 49.29], [-3.41, 9.6, 48.66], [0.88, 6.07, 49.45], [-0.38, 1.38, 48.53], [-0.41, 4.82, 48.17], [-4.9, 9.56, 47.93], [-6.16, 5.31, 48.0], [-1.97, 1.38, 47.77], [1.92, 7.83, 47.39], [0.89, 3.28, 47.05], [0.61, 1.48, 47.0], [-7.56, 3.81, 46.79], [-4.97, 7.55, 46.08], [3.24, 6.65, 46.01], [-1.0, 1.51, 46.19], [1.59, 5.26, 45.53], [1.66, 3.46, 45.36], [-6.84, 5.82, 45.34], [-3.77, 9.43, 44.7], [-4.01, 7.64, 44.54], [0.19, 3.77, 44.37], [2.81, 7.62, 43.9], [-1.41, 2.42, 43.97], [-5.64, 7.65, 43.79], [-3.01, 11.5, 43.31], [1.2, 7.64, 43.11], [0.96, 5.87, 42.97], [-0.12, 1.19, 42.48], [3.77, 7.67, 42.34], [-4.41, 10.01, 42.13], [-5.97, 5.53, 41.66], [2.22, 4.56, 41.61], [2.15, 7.71, 41.56], [0.6, 3.23, 41.08], [0.68, 1.44, 40.88], [-3.69, 12.05, 40.74], [-4.77, 7.37, 40.25], [-5.02, 5.6, 40.11], [-0.8, 1.74, 39.9], [1.77, 5.52, 39.43], [1.7, 8.68, 39.37], [-6.63, 5.63, 39.32], [-4.05, 9.42, 38.85], [0.16, 5.56, 38.64], [-0.08, 3.78, 38.5], [2.97, 7.36, 38.02], [2.72, 5.59, 37.87], [-5.46, 7.92, 37.67], [-2.88, 11.7, 37.19], [1.18, 2.47, 37.14], [1.11, 5.62, 37.09], [-0.44, 1.15, 36.61], [3.77, 7.61, 36.41], [-4.74, 9.96, 36.27], [-5.81, 5.28, 35.78], [-6.06, 3.51, 35.64], [2.28, 7.91, 35.43], [0.78, 3.5, 34.93], [0.71, 6.56, 34.94], [-3.53, 11.81, 34.85], [-5.06, 7.39, 34.33], [-0.85, 3.49, 34.19], [-1.09, 1.71, 34.03], [1.93, 5.34, 33.38], [1.72, 3.55, 33.35], [-6.45, 5.88, 33.18], [-3.9, 9.68, 32.62], [-8.07, 4.49, 32.76], [0.09, 3.58, 32.63], [2.74, 7.38, 31.93], [2.77, 5.55, 31.76], [-5.76, 7.87, 31.68], [-2.77, 11.57, 31.18], [-2.92, 9.7, 31.09], [1.31, 5.92, 30.74], [0.09, 1.6, 30.71], [-4.4, 6.38, 30.55], [-4.49, 9.69, 30.26], [-6.36, 4.2, 28.37], [-1.45, 1.65, 30.14], [2.13, 8.38, 29.44]], "relaxed_positions_A": [[-2.07, 4.13, 6.55], [-4.13, 6.2, 8.1], [-4.13, 4.13, 9.34], [-2.07, 6.2, 9.34], [-2.07, 4.13, 10.61], [-4.13, 6.2, 12.08], [-2.07, 4.13, 14.2], [-4.13, 6.2, 15.69], [-4.13, 4.13, 16.97], [-2.07, 6.2, 16.97], [-2.07, 4.13, 18.25], [-4.13, 6.2, 19.74], [-2.07, 4.13, 21.87], [-4.15, 6.18, 23.34], [-4.13, 4.18, 24.68], [-2.09, 6.2, 24.66], [-2.06, 4.14, 25.86], [-4.07, 6.34, 27.61], [-2.07, 8.26, 6.55], [-4.13, 10.33, 8.1], [-4.13, 8.26, 9.34], [-2.07, 10.33, 9.34], [-2.07, 8.26, 10.61], [-4.13, 10.33, 12.08], [-2.07, 8.26, 14.2], [-4.13, 10.33, 15.69], [-4.13, 8.26, 16.97], [-2.07, 10.33, 16.97], [-2.07, 8.26, 18.25], [-4.13, 10.33, 19.74], [-2.07, 8.26, 21.87], [-4.11, 10.34, 23.39], [-4.12, 8.21, 24.62], [-2.04, 10.32, 24.63], [-2.05, 8.27, 25.87], [-4.21, 10.27, 27.3], [-6.2, 4.13, 6.55], [-0.0, 2.06, 8.1], [-4.13, 12.39, 9.34], [-6.2, 6.2, 9.34], [-6.2, 4.13, 10.61], [0.0, 2.07, 12.08], [-6.2, 4.13, 14.2], [0.0, 2.07, 15.69], [0.0, 0.0, 16.97], [-6.2, 6.2, 16.97], [-6.2, 4.13, 18.25], [0.0, 2.07, 19.74], [-6.2, 4.13, 21.87], [0.0, 2.04, 23.36], [-4.13, 12.4, 24.62], [-6.17, 6.19, 24.67], [-6.19, 4.12, 26.06], [-0.03, 2.1, 27.34], [2.06, 4.13, 6.55], [-0.0, 6.2, 8.1], [0.0, 4.13, 9.34], [2.06, 6.2, 9.34], [2.06, 4.13, 10.61], [0.0, 6.2, 12.08], [2.07, 4.13, 14.2], [0.0, 6.2, 15.69], [0.0, 4.13, 16.97], [2.07, 6.2, 16.97], [2.07, 4.13, 18.25], [0.0, 6.2, 19.74], [2.07, 4.13, 21.87], [-0.01, 6.2, 23.3], [-0.02, 4.14, 24.6], [2.02, 6.19, 24.59], [2.05, 4.14, 25.83], [-0.02, 6.11, 27.52], [2.06, 8.26, 6.55], [-0.0, 10.33, 8.1], [0.0, 8.26, 9.34], [-2.07, 2.07, 9.34], [2.06, 8.26, 10.61], [-4.13, 2.07, 12.08], [2.07, 8.26, 14.2], [-4.13, 2.07, 15.69], [0.0, 8.26, 16.97], [-2.07, 2.07, 16.97], [2.07, 8.26, 18.25], [-4.13, 2.07, 19.74], [2.07, 8.26, 21.87], [-4.13, 2.08, 23.38], [-0.0, 8.22, 24.63], [-2.06, 2.06, 24.58], [2.07, 8.23, 25.88], [0.1, 10.28, 27.35], [1.23, 9.14, 49.3], [0.74, 7.58, 48.66], [-3.23, 8.19, 49.46], [-4.48, 3.5, 48.54], [-4.51, 6.94, 48.17], [-0.74, 7.54, 47.93], [-2.01, 3.29, 48.01], [-6.07, 3.5, 47.78], [-2.18, 9.95, 47.4], [-3.22, 5.4, 47.05], [-3.5, 3.59, 47.01], [-3.4, 1.8, 46.79], [-0.82, 5.54, 46.09], [-0.87, 8.77, 46.01], [-5.1, 3.63, 46.2], [-2.51, 7.38, 45.54], [-2.45, 5.58, 45.37], [-2.68, 3.81, 45.34], [0.38, 7.42, 44.7], [0.14, 5.63, 44.55], [-3.91, 5.88, 44.37], [-1.29, 9.73, 43.91], [-5.51, 4.53, 43.98], [-1.48, 5.63, 43.8], [1.15, 9.49, 43.32], [-2.9, 9.76, 43.12], [-3.15, 7.98, 42.98], [-4.22, 3.3, 42.49], [-0.34, 9.79, 42.35], [-0.26, 7.99, 42.14], [-1.81, 3.51, 41.67], [-1.88, 6.67, 41.61], [-1.95, 9.82, 41.56], [-3.5, 5.35, 41.09], [-3.42, 3.55, 40.88], [0.46, 10.04, 40.74], [-0.61, 5.36, 40.26], [-0.86, 3.58, 40.11], [-4.91, 3.85, 39.91], [-2.33, 7.63, 39.43], [-2.4, 10.79, 39.38], [-2.47, 3.62, 39.33], [0.11, 7.4, 38.85], [-3.95, 7.67, 38.65], [-4.19, 5.9, 38.51], [-1.13, 9.48, 38.02], [-1.38, 7.7, 37.88], [-1.3, 5.91, 37.67], [1.28, 9.69, 37.2], [-2.92, 4.59, 37.14], [-2.99, 7.74, 37.1], [-4.55, 3.26, 36.62], [-0.34, 9.73, 36.41], [-0.58, 7.95, 36.27], [-1.65, 3.27, 35.79], [-1.9, 1.5, 35.65], [-1.82, 10.03, 35.44], [-3.34, 5.61, 34.97], [-3.42, 8.74, 34.87], [0.62, 9.8, 34.86], [-0.9, 5.34, 34.43], [-4.95, 5.63, 34.2], [-5.2, 3.84, 34.04], [-2.07, 7.44, 33.55], [-2.34, 5.68, 33.43], [-2.29, 3.88, 33.22], [0.37, 7.68, 32.68], [-3.94, 2.62, 32.65], [-3.96, 5.71, 32.66], [-1.41, 9.51, 32.18], [-1.24, 7.7, 31.93], [-1.5, 5.9, 31.81], [-2.52, 1.36, 31.46], [1.31, 7.83, 31.07], [-2.75, 7.94, 30.97], [-4.42, 4.1, 30.51], [-0.26, 4.55, 30.48], [-0.3, 7.86, 30.38], [-1.8, 3.25, 29.66], [-5.79, 3.47, 29.81], [-1.85, 10.02, 29.64], [-2.9, 11.21, 49.3], [-3.39, 9.65, 48.66], [0.9, 6.12, 49.46], [-0.35, 1.43, 48.54], [-0.38, 4.87, 48.17], [-4.87, 9.61, 47.93], [-6.14, 5.36, 48.01], [-1.94, 1.43, 47.78], [1.95, 7.88, 47.4], [0.92, 3.34, 47.05], [0.63, 1.53, 47.01], [-7.53, 3.86, 46.79], [-4.95, 7.6, 46.09], [3.26, 6.7, 46.01], [-0.97, 1.56, 46.2], [1.62, 5.32, 45.54], [1.68, 3.51, 45.37], [-6.81, 5.87, 45.34], [-3.75, 9.48, 44.7], [-3.99, 7.69, 44.55], [0.22, 3.82, 44.37], [2.84, 7.67, 43.91], [-1.38, 2.47, 43.98], [-5.61, 7.7, 43.8], [-2.98, 11.56, 43.32], [1.23, 7.69, 43.12], [0.98, 5.92, 42.98], [-0.09, 1.24, 42.49], [3.79, 7.72, 42.35], [-4.39, 10.06, 42.14], [-5.94, 5.58, 41.67], [2.25, 4.61, 41.61], [2.18, 7.76, 41.56], [0.63, 3.28, 41.09], [0.71, 1.49, 40.88], [-3.67, 12.1, 40.74], [-4.74, 7.42, 40.26], [-4.99, 5.65, 40.11], [-0.78, 1.79, 39.91], [1.8, 5.57, 39.43], [1.73, 8.73, 39.38], [-6.6, 5.68, 39.33], [-4.03, 9.47, 38.85], [0.19, 5.61, 38.65], [-0.06, 3.83, 38.51], [3.0, 7.41, 38.02], [2.75, 5.64, 37.88], [-5.43, 7.97, 37.67], [-2.85, 11.75, 37.2], [1.21, 2.52, 37.14], [1.14, 5.67, 37.1], [-0.42, 1.2, 36.62], [3.79, 7.66, 36.41], [-4.71, 10.02, 36.27], [-5.78, 5.34, 35.79], [-6.03, 3.56, 35.65], [2.31, 7.96, 35.44], [0.81, 3.52, 34.94], [0.71, 6.68, 34.85], [-3.51, 11.85, 34.86], [-5.04, 7.43, 34.37], [-0.82, 3.54, 34.2], [-1.06, 1.76, 34.05], [1.97, 5.37, 33.42], [1.75, 3.59, 33.36], [-6.41, 5.92, 33.19], [-3.86, 9.72, 32.67], [-8.03, 4.56, 32.74], [0.12, 3.63, 32.64], [2.78, 7.41, 32.0], [2.81, 5.6, 31.8], [-5.72, 7.92, 31.71], [-2.73, 11.6, 31.21], [-2.88, 9.74, 31.14], [1.36, 5.98, 30.79], [0.17, 1.65, 30.74], [-4.34, 6.41, 30.51], [-4.44, 9.73, 30.32], [-6.31, 4.23, 28.43], [-1.37, 1.7, 30.13], [2.2, 8.39, 29.5]], "largest_force_eV_per_A": 0.146}, "notes_on_the_results": {"warnings": ["The joined cell has rearranged, moving an atom of O in CdAs₂O₆ by 1.8 Å, and another search could end elsewhere."]}, "run_times": ["structure search with the learned potential PET-MAD and D3 (252 atoms): 956 s on 16 vCPUs (AMD EPYC).", "r²SCAN+rVV10 potentials and edges of a bulk crystal in our DFT code, 2 runs (6 to 9 atoms): 5 to 6 s each on 16 vCPUs (AMD EPYC).", "HSE06 band edges of a bulk crystal in our DFT code, 2 runs (6 to 9 atoms): 12 to 14 s each on 16 vCPUs (AMD EPYC).", "r²SCAN+rVV10 relaxation of a slab in our DFT code, 4 runs (90 to 252 atoms): 297 to 3,796 s each on 16 vCPUs (AMD EPYC, Intel Xeon).", "r²SCAN+rVV10 single point of a slab in our DFT code, 3 runs (90 to 252 atoms): 74 to 281 s each on 16 vCPUs (AMD EPYC, Intel Xeon)."]}